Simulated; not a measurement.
{"property": "nucleation of a metal on a surface: a small cluster, flat against heaped", "metal": "Ni", "atoms": 6, "substrate": "hydroxylated monoclinic HfO₂(-111), with 2.3 terminal OH and 2.3 bridging OH per nm²", "series": ["Ni clusters on hydroxylated monoclinic HfO₂(-111), with 2.3 terminal OH and 2.3 bridging OH per nm², by the number of atoms", "Clusters of 6 atoms on hydroxylated monoclinic HfO₂(-111), with 2.3 terminal OH and 2.3 bridging OH per nm², by the metal", "Clusters of 6 Ni atoms, by the substrate"], "slab": "The slab was cut from the bulk crystal, with 3 trilayers, of which the lowest is held. Water was split on it, at places that were sought with the learned potential PET-MAD and ranked in r²SCAN+rVV10. Its back has the same ending, which is held too. Its cell has 126 atoms. A terminal OH can lean over to bridge two Hf at almost no change of energy, so an adsorbate can move it. On the like face of ZrO₂ every OH is bridging.", "method": "Plane-wave PAW DFT, with a dipole correction, a 2×2 k-mesh and 0.03 eV of Gaussian smearing, from which the energies are extrapolated to none. r²SCAN+rVV10 (cutoff 570 eV) chose the structures. PBEsol (510 eV) and rev-vdW-DF2 (510 eV) relaxed those again wherever they give a value, with no wider search. All are on r²SCAN+rVV10's lattice. HSE06+D3(BJ) (510 eV) gives single points on r²SCAN+rVV10's structures. In the DFT code each final energy had a search for lower electronic states with collinear spins, which doesn't try every magnetic order. There is no spin–orbit, zero-point or thermal term, and no vibrations were calculated. The free atom is in each method's lowest state, which needn't be the real atom's.", "search": "The learned potentials PET-MAD-S v1.6.0 and PET-OMat-S v1.0.0 (with D3) and a third one relaxed 490 random, grown and altered starts, and any that split or came within 4.3 Å of its periodic image was dropped. r²SCAN+rVV10 at 450 eV on a 1×1 k-mesh shifted off Γ began to relax 23 of their low structures, and went on with 8, of which 3 had the full settings. A potential also chose some of the relaxations' steps, but every structure here ends on DFT's own forces (at most 0.06 eV/Å, or 0.08 in the other relaxed methods).", "definitions": "A cluster is heaped if an atom sits on top of others, or stands over 1.2 Å above one and clearly further from the slab, so an upright one counts. Any other is called flat, and can be tilted, puckered or even three-dimensional. Either may be a saddle. One under which a bond of the slab has parted counts apart, as reacted. Reactions, alloying and defects weren't searched for. But for their difference, the energies are of the lower of flat and heaped, and a positive binding is a gain.", "known_errors": "This method missed our own marks against measurements. In r²SCAN+rVV10, dimers' binding on metals had a median error of 47% (0.09 eV; always guessing the measured median gives 34%), too strong in 6 of 14, with the right sign in 10 of 11 changes over 0.1 eV. Lone atoms' binding, nearly all on metals, had a median error of 26% (0.53 eV; always guessing the measured median gives 15%), too strong in 21 of 26, with the right sign in 48 of 62 changes over 0.1 eV. Whether the flat cluster of six is the lower gave the observed wetting in 50 of 59 pairs, and wrongly said 'wets' in 9 and 'does not wet' in 0, while guessing that metals alone are wetted gets 50. No nitride, silica or passivated face was among these. A search of twice the effort from another seed, on 25 random pairs of this sort, ended over 0.1 eV lower for 8 of 129 structures and as much higher for 1 (by at most 1.2 eV, or 11% of that one's binding against free atoms). It found 6 forms that the first hadn't, and missed 3. With a denser mesh (and a metal one layer thicker) or a wider sheet, the binding per atom of 12 clusters of four against free atoms moved by at most 0.09 eV (2%). Heaped less flat moved by at most 0.11 eV (10% of its mean size), but for one case whose new search missed the lowest heap, by 2.0 eV.", "doubts": ["Some of these results are doubtful; see the notes after them."], "energies_eV": {"heaped less flat, for the whole cluster (positive if flat is lower)": {"r²SCAN+rVV10": -0.83, "PBEsol": -0.89, "rev-vdW-DF2": -0.95, "HSE06+D3(BJ)": -0.58}, "binding per atom, against lone adatoms": {"r²SCAN+rVV10": 0.5, "PBEsol": 0.35, "rev-vdW-DF2": 0.35, "HSE06+D3(BJ)": 0.53}, "binding of the last atom, against a lone adatom": {"r²SCAN+rVV10": 0.96, "PBEsol": 0.64, "rev-vdW-DF2": 0.7}, "energy per atom over the bulk metal": {"r²SCAN+rVV10": 1.59, "PBEsol": 1.69, "rev-vdW-DF2": 1.54}, "binding per atom, against free atoms": {"r²SCAN+rVV10": 3.25, "PBEsol": 3.77, "rev-vdW-DF2": 3.33, "HSE06+D3(BJ)": 2.54}, "binding against two clusters, of 4 and 2 atoms": {"r²SCAN+rVV10": 1.51, "PBEsol": 1.8, "rev-vdW-DF2": 1.62, "HSE06+D3(BJ)": 0.17}, "binding against two clusters, of 3 and 3 atoms": {"r²SCAN+rVV10": 1.68, "rev-vdW-DF2": 1.95}}, "agreement_on_the_sign": {"heaped less flat, for the whole cluster (positive if flat is lower)": "all 4 methods agree", "binding per atom, against lone adatoms": "all 4 methods agree"}, "structures_in_r²SCAN+rVV10": {"surface_cell_ang": [[11.87, 0.0], [-4.94, 11.03]], "flat": {"shape": "planar", "raised_atoms": 0, "distances_between_neighbours_ang": [2.26, 2.27, 2.3, 2.32, 2.34, 2.34, 2.37, 2.46, 2.48], "each_atom's_nearest_in_the_slab_ang": ["O 2.00", "O 2.05", "O 2.14, H 2.25", "O 1.92", "O 1.99", "O 2.09, O 2.10"], "heights_over_the_clean_slab's_highest_atom_but_H_ang": [0.6, 0.69, 0.86, 0.51, 0.73, 0.17], "largest_move_of_a_slab_atom_but_H_ang": 0.46, "bader_charge_e": 0.57, "atoms'_Hirshfeld_moments_muB": [0.6, 0.6, 0.5, 0.4, 1.1, 1.0], "moment_of_the_cell_muB": 4.0, "highest_filled_and_lowest_empty_level_on_the_mesh_from_the_vacuum_eV": [-3.68, -2.93], "binding_within_the_cluster_lifted_off_and_frozen_eV": 12.49, "binding_of_that_frozen_cluster_to_the_slab_eV": 6.2, "distance_to_its_periodic_image_ang": 6.9, "atoms_from_its_middle_ang": ["Ni -0.60 2.05 0.01", "Ni 1.11 0.40 0.09", "Ni 0.52 -1.99 0.26", "Ni -1.60 -2.65 -0.08", "Ni -1.08 -0.38 0.13", "Ni 1.64 2.57 -0.42"], "nearest_slab_atoms_ang": ["O -3.06 -3.85 -0.42", "O -1.14 -0.21 -1.85", "O -2.24 3.06 -0.49", "O 2.91 -0.36 -0.53", "O 2.23 1.98 -2.34", "O 2.34 4.41 -1.16", "O 1.89 -2.86 -1.14", "H 2.45 -2.10 -0.89", "H -3.88 -3.58 0.01", "Hf -0.02 -2.07 -2.15", "O -0.88 -4.10 -2.02", "Hf 0.17 1.34 -2.35", "O -0.23 3.49 -2.10", "H -2.88 3.36 0.17", "H 3.67 -0.26 0.05", "H 2.87 5.03 -0.63", "O 1.29 -0.50 -2.61", "Hf -2.92 -3.58 -2.51", "H -3.34 1.44 -0.81", "Hf 3.49 3.51 -2.90", "O -3.92 0.76 -1.21"]}, "heaped": {"shape": "three-dimensional", "raised_atoms": 2, "distances_between_neighbours_ang": [2.22, 2.27, 2.27, 2.29, 2.3, 2.32, 2.33, 2.37, 2.4, 2.46, 2.47], "each_atom's_nearest_in_the_slab_ang": ["O 1.87", "O 3.80", "H 2.94", "O 1.95", "O 1.94", "O 2.02, O 2.06"], "heights_over_the_clean_slab's_highest_atom_but_H_ang": [0.47, 2.34, 1.97, 0.77, 0.75, 0.46], "largest_move_of_a_slab_atom_but_H_ang": 1.27, "bader_charge_e": 0.28, "atoms'_Hirshfeld_moments_muB": [0.6, 0.7, 0.8, 0.8, 0.5, 0.8], "moment_of_the_cell_muB": 4.0, "highest_filled_and_lowest_empty_level_on_the_mesh_from_the_vacuum_eV": [-3.61, -2.93], "binding_within_the_cluster_lifted_off_and_frozen_eV": 13.31, "binding_of_that_frozen_cluster_to_the_slab_eV": 6.21, "distance_to_its_periodic_image_ang": 8.5, "atoms_from_its_middle_ang": ["Ni -0.63 -0.13 -0.66", "Ni -0.11 0.93 1.22", "Ni 0.60 -1.30 0.84", "Ni 1.50 0.66 -0.36", "Ni -1.00 -2.41 -0.38", "Ni -0.35 2.25 -0.66"], "nearest_slab_atoms_ang": ["O -0.96 -0.46 -2.47", "O -2.59 -3.32 -1.01", "O 3.29 0.43 -1.09", "O -2.01 3.37 -0.98", "O -0.05 3.20 -2.47", "H -3.38 -2.92 -0.62", "H 3.89 -0.04 -0.50", "Hf 0.18 -2.30 -2.65", "H -2.76 3.40 -0.38", "Hf 0.36 1.13 -2.99", "H 2.16 3.36 -1.17", "H -3.16 1.00 -1.20", "O -0.74 -4.33 -2.54", "H 2.02 -3.26 -0.83", "O 1.49 -0.71 -2.98", "O 2.33 1.72 -3.24", "Hf -2.14 3.53 -3.06", "O -3.76 0.46 -1.74", "O 1.97 -3.16 -1.79"]}}, "states_in_HSE06+D3(BJ)": {"flat": {"moment_of_the_cell_muB": 4.0, "highest_filled_and_lowest_empty_level_on_the_mesh_from_the_vacuum_eV": [-3.62, -2.17]}, "heaped": {"moment_of_the_cell_muB": 4.0, "highest_filled_and_lowest_empty_level_on_the_mesh_from_the_vacuum_eV": [-3.59, -2.4]}, "clean slab": {"band_edges_from_the_vacuum_on_a_2x2_mesh_through_Gamma_eV": [-7.74, -1.76]}, "D3's_part_of_heaped_less_flat_which_can_jump_with_coordination_eV": 0.17}, "lone_adatom": {"binding_against_the_free_atom_eV": {"r²SCAN+rVV10": 2.76, "PBEsol": 3.42, "rev-vdW-DF2": 2.98, "HSE06+D3(BJ)": 2.01}, "in_r²SCAN+rVV10": {"each_atom's_nearest_in_the_slab_ang": ["O 1.85, O 1.89"], "heights_over_the_clean_slab's_highest_atom_but_H_ang": [-0.11], "largest_move_of_a_slab_atom_but_H_ang": 1.25, "bader_charge_e": 0.19, "atoms'_Hirshfeld_moments_muB": [0.0], "moment_of_the_cell_muB": 0.0, "highest_filled_and_lowest_empty_level_on_the_mesh_from_the_vacuum_eV": [-4.42, -2.06]}}, "free_atom's_unpaired_electrons": {"r²SCAN+rVV10": 2.0, "PBEsol": 2.0, "rev-vdW-DF2": 2.0, "HSE06+D3(BJ)": 2.0}, "bulk_metal_cohesive_energy_eV": {"r²SCAN+rVV10": 4.85, "PBEsol": 5.46, "rev-vdW-DF2": 4.88}, "clean_slab_in_r²SCAN+rVV10": {"band_edges_from_the_vacuum_on_a_2x2_mesh_through_Gamma_eV": [-7.01, -2.15]}, "other_runs": "Those of the lone adatom, the clean slab and the other references are in this pair's record of two atoms, and each smaller cluster's in its own.", "notes_on_the_results": {"doubts": ["With 3 Ni a reacted structure lies lower in r²SCAN+rVV10, so the intact ones that the energies use are only metastable.", "The program questioned the state or energy of the flat cluster in HSE06+D3(BJ) (dispersion_reference_change), the heaped cluster in rev-vdW-DF2 (unconfirmed_state), the heaped cluster in HSE06+D3(BJ) (dispersion_reference_change) and the free atom in rev-vdW-DF2 (unconfirmed_state)."]}, "run_times": ["relaxations with a learned potential, and not DFT, 5 runs (132 atoms): 2 to 36 s each on one shared H100.", "search for a cluster's structures on the learned potential PET-MAD-S v1.6.0 (132 atoms): 1,017 s on 8 vCPUs (Intel Xeon).", "search for a cluster's structures on the learned potential PET-OMat-S v1.0.0 (132 atoms): 646 s on 8 vCPUs (Intel Xeon).", "r²SCAN+rVV10 points of a first look at a cluster, in the DFT code, 8 runs (132 atoms): 237 to 1,077 s each on 8 vCPUs (AMD EPYC, Intel Xeon).", "r²SCAN+rVV10 points of a first look at a cluster (first steps chosen on PET-MAD-S v1.6.0, corrected to them), in the DFT code, 7 runs (132 atoms): 390 to 823 s each on 8 vCPUs (AMD EPYC, Intel Xeon).", "r²SCAN+rVV10 points of a first look at a cluster (first steps chosen on PET-OMat-S v1.0.0, corrected to them), in the DFT code, 8 runs (132 atoms): 372 to 995 s each on 8 vCPUs (AMD EPYC, Intel Xeon).", "r²SCAN+rVV10 points that relax a cluster, in the DFT code, 2 runs (132 atoms): 692 to 1,233 s each on 8 vCPUs (Intel Xeon).", "r²SCAN+rVV10 points that relax a cluster (first steps chosen on PET-OMat-S v1.0.0, corrected to them), in the DFT code, 4 runs (132 atoms): 434 to 617 s each on 8 vCPUs (AMD EPYC, Intel Xeon).", "r²SCAN+rVV10 points that relax a cluster (first steps chosen on PET-MAD-S v1.6.0, corrected to them), in the DFT code, 2 runs (132 atoms): 1,399 to 3,062 s each on 8 vCPUs (AMD EPYC, Intel Xeon).", "r²SCAN+rVV10 points that relax a cluster, with the search for lower states, in the DFT code, 2 runs (132 atoms): 2,955 to 3,778 s each on 16 vCPUs (AMD EPYC).", "r²SCAN+rVV10 points that relax a cluster, with the search for lower states (first steps chosen on PET-OMat-S v1.0.0, corrected to them), in the DFT code (132 atoms): 5,132 s on 16 vCPUs (Intel Xeon).", "PBEsol points that relax a cluster, with the search for lower states, in the DFT code, 2 runs (132 atoms): 2,391 to 4,140 s each on 16 vCPUs (Intel Xeon).", "rev-vdW-DF2 points that relax a cluster, with the search for lower states, in the DFT code, 2 runs (132 atoms): 1,382 to 2,321 s each on 16 vCPUs (AMD EPYC, Intel Xeon).", "HSE06+D3(BJ) single point, with no result as it ran out of memory, 2 runs: 4,227 to 5,126 s each on 32 vCPUs (AMD EPYC, Intel Xeon).", "HSE06+D3(BJ) single point of a cluster on its slab, with the search for lower states, in the DFT code, 2 runs (132 atoms): 571 to 874 s each on one H100.", "r²SCAN+rVV10 single points of a cluster lifted off its slab, with the search for lower states, in the DFT code, 2 runs (6 atoms): 1,242 to 1,310 s each on 8 vCPUs (AMD EPYC 9755)."]}